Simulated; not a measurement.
{"series": "Diffusion of S along grain boundaries of Ru (hcp)", "what_changes": "the boundary", "about": "These values are gathered from the members' own records, and the series may have further members that aren't given here. A pair of members is compared in the methods that have both. The methods disagree on it if two put it in opposite orders, each by more than any stated margin, and it's otherwise too close to tell if one is within that margin. Signs are counted likewise. A percentage is null where the mean size is within the margin. Agreement between methods doesn't show that they're right.", "quantities": [{"quantity": "activation energy in the easiest direction, in eV", "methods_and_checks": ["r²SCAN forms and saddles in the DFT code, from a learned potential's search, with the other methods as single points on those structures, scaled to their own lattices. They're at 0 K, with one defect in a small periodic cell. Each activation energy counts from the lowest state in its own cell, so a boundary that binds the mover can have a higher one than the crystal and still carry more. H, B, C, N and O were made to travel only as interstitials. This sort missed its lab check, of activation energies in metals. Differences between guests in one metal were off by 0.41 eV, or 148% of their measured size. Differences between metals' self-diffusion were off by 0.50 eV, or 54% of their measured size. Most guests' measurements are of the triple product, which includes segregation, and were compared with the route's top over the guest in the perfect crystal. The median of three of our higher-energy boundaries stood for a polycrystal. Each was taken in its easiest direction, though a real polycrystal needs the harder ones too."], "members": [{"member": "Σ13 (31-40)[0001] symmetric tilt boundary", "r²SCAN": 1.69, "PBEsol": 1.85, "RPBE": 1.51}, {"member": "(10-11)[1-210] symmetric tilt boundary", "r²SCAN": 2.19, "PBEsol": 2.41, "RPBE": 2.0}, {"member": "(11-22)[1-100] symmetric tilt boundary", "r²SCAN": 2.12, "PBEsol": 2.27, "RPBE": 1.96}, {"member": "(10-13)[1-210] symmetric tilt boundary", "r²SCAN": 2.09, "PBEsol": 2.19, "RPBE": 1.88}, {"member": "(10-12)[1-210] symmetric tilt boundary", "r²SCAN": 1.7, "PBEsol": 1.9, "RPBE": 1.53}, {"member": "(11-21)[1-100] symmetric tilt boundary", "r²SCAN": 2.89, "PBEsol": 3.1, "RPBE": 2.64}, {"member": "(20-21)[1-210] symmetric tilt boundary", "r²SCAN": 2.19, "PBEsol": 2.24, "RPBE": 1.96}, {"member": "Σ7 (0001) twist boundary", "r²SCAN": 2.74, "PBEsol": 2.93, "RPBE": 2.52}, {"member": "Σ7 (21-30)[0001] symmetric tilt boundary", "r²SCAN": 1.24, "PBEsol": 1.37, "RPBE": 1.13}, {"member": "(11-23)[1-100] symmetric tilt boundary", "r²SCAN": 0.65, "PBEsol": 0.77, "RPBE": 0.59}, {"member": "(21-31) twin boundary", "r²SCAN": 1.14, "PBEsol": 1.28, "RPBE": 1.08}, {"member": "(11-24)[1-100] symmetric tilt boundary", "r²SCAN": 1.96, "PBEsol": 2.16, "RPBE": 1.83}], "agreement": {"margin": 0.05, "all methods": {"on_each_member's_sign": {"agree": 12, "disagree": 0}, "on_each_pair's_order": {"agree": 58, "disagree": 0, "too_close_to_tell": 8}}, "PBEsol against r²SCAN": {"on_each_member's_sign": {"agree": 12, "disagree": 0}, "on_each_pair's_order": {"agree": 60, "disagree": 0, "too_close_to_tell": 6}, "mean_difference": 0.156, "mean_absolute_difference_as_percent_of_the_mean_size": 8.3, "mean_absolute_difference_in_changes_between_members_as_percent_of_their_mean_size": 7.9}, "RPBE against r²SCAN": {"on_each_member's_sign": {"agree": 12, "disagree": 0}, "on_each_pair's_order": {"agree": 59, "disagree": 0, "too_close_to_tell": 7}, "mean_difference": -0.164, "mean_absolute_difference_as_percent_of_the_mean_size": 8.7, "mean_absolute_difference_in_changes_between_members_as_percent_of_their_mean_size": 9.9}}}, {"quantity": "segregation energy of the lowest state, in eV (negative where it's bound)", "methods_and_checks": ["r²SCAN forms and saddles in the DFT code, from a learned potential's search, with the other methods as single points on those structures, scaled to their own lattices. They're at 0 K, with one defect in a small periodic cell. Each activation energy counts from the lowest state in its own cell, so a boundary that binds the mover can have a higher one than the crystal and still carry more. H, B, C, N and O were made to travel only as interstitials. This sort missed its lab check, of activation energies in metals. Differences between guests in one metal were off by 0.41 eV, or 148% of their measured size. Differences between metals' self-diffusion were off by 0.50 eV, or 54% of their measured size. Most guests' measurements are of the triple product, which includes segregation, and were compared with the route's top over the guest in the perfect crystal. The median of three of our higher-energy boundaries stood for a polycrystal. Each was taken in its easiest direction, though a real polycrystal needs the harder ones too."], "members": [{"member": "Σ13 (31-40)[0001] symmetric tilt boundary", "r²SCAN": -2.41, "PBEsol": -2.47, "RPBE": -2.18}, {"member": "(10-11)[1-210] symmetric tilt boundary", "r²SCAN": -1.07, "PBEsol": -1.11, "RPBE": -0.96}, {"member": "(11-22)[1-100] symmetric tilt boundary", "r²SCAN": -0.88, "PBEsol": -0.87, "RPBE": -0.82}, {"member": "(10-13)[1-210] symmetric tilt boundary", "r²SCAN": -1.38, "PBEsol": -1.35, "RPBE": -1.25}, {"member": "(10-12)[1-210] symmetric tilt boundary", "r²SCAN": -1.45, "PBEsol": -1.53, "RPBE": -1.32}, {"member": "(11-21)[1-100] symmetric tilt boundary", "r²SCAN": -1.4, "PBEsol": -1.41, "RPBE": -1.26}, {"member": "(20-21)[1-210] symmetric tilt boundary", "r²SCAN": -1.59, "PBEsol": -1.59, "RPBE": -1.43}, {"member": "Σ7 (0001) twist boundary", "r²SCAN": -1.48, "PBEsol": -1.46, "RPBE": -1.35}, {"member": "Σ7 (21-30)[0001] symmetric tilt boundary", "r²SCAN": -2.44, "PBEsol": -2.49, "RPBE": -2.24}, {"member": "(11-23)[1-100] symmetric tilt boundary", "r²SCAN": -2.14, "PBEsol": -2.15, "RPBE": -1.95}, {"member": "(21-31) twin boundary", "r²SCAN": -2.42, "PBEsol": -2.56, "RPBE": -2.28}, {"member": "(11-24)[1-100] symmetric tilt boundary", "r²SCAN": -2.37, "PBEsol": -2.52, "RPBE": -2.21}], "agreement": {"margin": 0.05, "all methods": {"on_each_member's_sign": {"agree": 12, "disagree": 0}, "on_each_pair's_order": {"agree": 56, "disagree": 0, "too_close_to_tell": 10}}, "PBEsol against r²SCAN": {"on_each_member's_sign": {"agree": 12, "disagree": 0}, "on_each_pair's_order": {"agree": 56, "disagree": 0, "too_close_to_tell": 10}, "mean_difference": -0.04, "mean_absolute_difference_as_percent_of_the_mean_size": 2.9, "mean_absolute_difference_in_changes_between_members_as_percent_of_their_mean_size": 10.3}, "RPBE against r²SCAN": {"on_each_member's_sign": {"agree": 12, "disagree": 0}, "on_each_pair's_order": {"agree": 57, "disagree": 0, "too_close_to_tell": 9}, "mean_difference": 0.148, "mean_absolute_difference_as_percent_of_the_mean_size": 8.5, "mean_absolute_difference_in_changes_between_members_as_percent_of_their_mean_size": 7.7}}}, {"quantity": "activation energy in the easiest direction less the perfect crystal's, in eV", "methods_and_checks": ["r²SCAN forms and saddles in the DFT code, from a learned potential's search, with the other methods as single points on those structures, scaled to their own lattices. They're at 0 K, with one defect in a small periodic cell. Each activation energy counts from the lowest state in its own cell, so a boundary that binds the mover can have a higher one than the crystal and still carry more. H, B, C, N and O were made to travel only as interstitials. This sort missed its lab check, of activation energies in metals. Differences between guests in one metal were off by 0.41 eV, or 148% of their measured size. Differences between metals' self-diffusion were off by 0.50 eV, or 54% of their measured size. Most guests' measurements are of the triple product, which includes segregation, and were compared with the route's top over the guest in the perfect crystal. The median of three of our higher-energy boundaries stood for a polycrystal. Each was taken in its easiest direction, though a real polycrystal needs the harder ones too."], "members": [{"member": "Σ13 (31-40)[0001] symmetric tilt boundary", "r²SCAN": -1.3, "PBEsol": -1.39, "RPBE": -1.25}, {"member": "(10-11)[1-210] symmetric tilt boundary", "r²SCAN": -0.8, "PBEsol": -0.82, "RPBE": -0.77}, {"member": "(11-22)[1-100] symmetric tilt boundary", "r²SCAN": -0.88, "PBEsol": -0.96, "RPBE": -0.81}, {"member": "(10-13)[1-210] symmetric tilt boundary", "r²SCAN": -0.9, "PBEsol": -1.04, "RPBE": -0.88}, {"member": "(10-12)[1-210] symmetric tilt boundary", "r²SCAN": -1.29, "PBEsol": -1.33, "RPBE": -1.23}, {"member": "(11-21)[1-100] symmetric tilt boundary", "r²SCAN": -0.1, "PBEsol": -0.13, "RPBE": -0.13}, {"member": "(20-21)[1-210] symmetric tilt boundary", "r²SCAN": -0.8, "PBEsol": -1.0, "RPBE": -0.81}, {"member": "Σ7 (0001) twist boundary", "r²SCAN": -0.25, "PBEsol": -0.3, "RPBE": -0.24}, {"member": "Σ7 (21-30)[0001] symmetric tilt boundary", "r²SCAN": -1.75, "PBEsol": -1.87, "RPBE": -1.64}, {"member": "(11-23)[1-100] symmetric tilt boundary", "r²SCAN": -2.34, "PBEsol": -2.46, "RPBE": -2.17}, {"member": "(21-31) twin boundary", "r²SCAN": -1.85, "PBEsol": -1.95, "RPBE": -1.68}, {"member": "(11-24)[1-100] symmetric tilt boundary", "r²SCAN": -1.03, "PBEsol": -1.07, "RPBE": -0.93}], "agreement": {"margin": 0.05, "all methods": {"on_each_member's_sign": {"agree": 12, "disagree": 0}, "on_each_pair's_order": {"agree": 58, "disagree": 0, "too_close_to_tell": 8}}, "PBEsol against r²SCAN": {"on_each_member's_sign": {"agree": 12, "disagree": 0}, "on_each_pair's_order": {"agree": 60, "disagree": 0, "too_close_to_tell": 6}, "mean_difference": -0.0858, "mean_absolute_difference_as_percent_of_the_mean_size": 7.8, "mean_absolute_difference_in_changes_between_members_as_percent_of_their_mean_size": 8.3}, "RPBE against r²SCAN": {"on_each_member's_sign": {"agree": 12, "disagree": 0}, "on_each_pair's_order": {"agree": 59, "disagree": 0, "too_close_to_tell": 7}, "mean_difference": 0.0625, "mean_absolute_difference_as_percent_of_the_mean_size": 6.2, "mean_absolute_difference_in_changes_between_members_as_percent_of_their_mean_size": 10.2}}}, {"quantity": "activation energy of that mover's dilute flux in the easiest direction less the perfect crystal's, in eV (with the segregation energy counted)", "methods_and_checks": ["r²SCAN forms and saddles in the DFT code, from a learned potential's search, with the other methods as single points on those structures, scaled to their own lattices. They're at 0 K, with one defect in a small periodic cell. Each activation energy counts from the lowest state in its own cell, so a boundary that binds the mover can have a higher one than the crystal and still carry more. H, B, C, N and O were made to travel only as interstitials. This sort missed its lab check, of activation energies in metals. Differences between guests in one metal were off by 0.41 eV, or 148% of their measured size. Differences between metals' self-diffusion were off by 0.50 eV, or 54% of their measured size. Most guests' measurements are of the triple product, which includes segregation, and were compared with the route's top over the guest in the perfect crystal. The median of three of our higher-energy boundaries stood for a polycrystal. Each was taken in its easiest direction, though a real polycrystal needs the harder ones too."], "members": [{"member": "Σ13 (31-40)[0001] symmetric tilt boundary", "r²SCAN": -3.71, "PBEsol": -3.85, "RPBE": -3.43}, {"member": "(10-11)[1-210] symmetric tilt boundary", "r²SCAN": -1.86, "PBEsol": -1.93, "RPBE": -1.72}, {"member": "(11-22)[1-100] symmetric tilt boundary", "r²SCAN": -1.76, "PBEsol": -1.84, "RPBE": -1.62}, {"member": "(10-13)[1-210] symmetric tilt boundary", "r²SCAN": -2.28, "PBEsol": -2.4, "RPBE": -2.13}, {"member": "(10-12)[1-210] symmetric tilt boundary", "r²SCAN": -2.74, "PBEsol": -2.86, "RPBE": -2.55}, {"member": "(11-21)[1-100] symmetric tilt boundary", "r²SCAN": -1.5, "PBEsol": -1.54, "RPBE": -1.39}, {"member": "(20-21)[1-210] symmetric tilt boundary", "r²SCAN": -2.39, "PBEsol": -2.59, "RPBE": -2.23}, {"member": "Σ7 (0001) twist boundary", "r²SCAN": -1.73, "PBEsol": -1.77, "RPBE": -1.59}, {"member": "Σ7 (21-30)[0001] symmetric tilt boundary", "r²SCAN": -4.2, "PBEsol": -4.36, "RPBE": -3.88}, {"member": "(11-23)[1-100] symmetric tilt boundary", "r²SCAN": -4.48, "PBEsol": -4.61, "RPBE": -4.12}, {"member": "(21-31) twin boundary", "r²SCAN": -4.27, "PBEsol": -4.51, "RPBE": -3.96}, {"member": "(11-24)[1-100] symmetric tilt boundary", "r²SCAN": -3.4, "PBEsol": -3.59, "RPBE": -3.14}], "agreement": {"margin": 0.05, "all methods": {"on_each_member's_sign": {"agree": 12, "disagree": 0}, "on_each_pair's_order": {"agree": 65, "disagree": 0, "too_close_to_tell": 1}}, "PBEsol against r²SCAN": {"on_each_member's_sign": {"agree": 12, "disagree": 0}, "on_each_pair's_order": {"agree": 65, "disagree": 0, "too_close_to_tell": 1}, "mean_difference": -0.127, "mean_absolute_difference_as_percent_of_the_mean_size": 4.5, "mean_absolute_difference_in_changes_between_members_as_percent_of_their_mean_size": 5.8}, "RPBE against r²SCAN": {"on_each_member's_sign": {"agree": 12, "disagree": 0}, "on_each_pair's_order": {"agree": 65, "disagree": 0, "too_close_to_tell": 1}, "mean_difference": 0.213, "mean_absolute_difference_as_percent_of_the_mean_size": 7.5, "mean_absolute_difference_in_changes_between_members_as_percent_of_their_mean_size": 7.7}}}]}